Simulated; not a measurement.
{"material": "P-62m Pt₂Ge(10-10) on Pc Ag₂ZnSiO₄(010)", "family": "metals on semiconductors and insulators", "design": {"substrate": "Ag2ZnSiO4", "film": "Pt2Ge", "fit": 1}, "method": "One abrupt interface between two stoichiometric slabs in vacuum, at 0 K, with the film strained to the substrate. Indices are on the axes of each space group's standard setting. Each crystal was relaxed beforehand in r²SCAN+rVV10 in VASP. The learned potential PET-MAD ranked its faces and endings, and with D3 chose the arrangement, and but for magnetic metals and some other magnets set the film's thinning and inner displacements and each slab's far face, which DFT holds as they are. r²SCAN+rVV10 in our DFT code (PAW, 480 eV, dipole correction) relaxed up to 6 Å on each side of the interface, and the same atoms of each slab alone, for up to three pairs of endings. The values are those of the pair with the highest work of separation less the cost of its two cuts, which is the potential's less what the bare slabs gain in DFT. Band edges are those of the unstrained bulk crystals in HSE06, plus any spin–orbit shift from r²SCAN in VASP, lined up by the atoms' potentials in each slab's middle, and followed to the interface along any field there.", "check_against_measurements": {"summary": "The barriers were compared with published measurements on 249 pairs, whatever face was measured and with a pair's two barriers related by its measured gap, and were 0.45 eV off for electrons and 0.53 for holes (root mean square), with the largest misses on wide gaps. Their differences between two substrates under one metal beat predicting none, though for electrons only narrowly without the gaps of over 5 eV, but those between two metals on one substrate didn't: they were 0.44 eV off against 0.38, though 70% of those measured at 0.2 eV or more had the right sign. The works were compared with those of 62 pairs, mostly from liquid drops on ceramics or glass and then raised by 28% (the median by which the solid metals' calculated surface energies exceed their liquids' measured surface tensions), and were 0.76 J/m² too high on average, most of all on nitrides, SiC and diamond, and their differences were worse than predicting none (1.04 against 0.54 J/m²). The dipole is unchecked. Where two metals' barriers were calculated to differ by 0.65 eV or more, the measured difference was typically a third of that, so a ranking of metals is the calculation's, and may not hold in real contacts. The 25 electron barriers that were calculated at 0.6 eV or less, with 1.5 eV or more for holes, were 0.5 eV too low on average. About a fifth of the library was added after this comparison: most of its magnets, ordered alloys and semimetals, every crystal of over 24 atoms, and those with Pr, Nd or a noble gas. Eleven electron barriers with those metals, seven of them Cr's, were then 0.77 eV off, or 0.43 without Cr on BN, which was 2.2 eV too low. Three more were stopped unfinished.", "properties": {"electron barrier": {"bar": "missed, with an error in a change of substrate of 0.63 eV, against a bar of 0.40 and 1.31 for predicting no change", "least_change_taken_as_resolved": "0.65 eV"}, "hole barrier": {"bar": "missed, with an error in a change of substrate of 0.80 eV, against a bar of 0.40 and 1.71 for predicting no change", "least_change_taken_as_resolved": "0.8 eV"}}, "failed": {"a barrier's change between two metals on one substrate": "an error of 0.44 eV, against a bar of 0.40 and 0.38 for predicting no change", "work of separation": "an error in a change of 1.04 J/m², against a bar of 0.45 and 0.54 for predicting no change"}}, "known_limit": "Against measurements of liquid metals on crystals with a gap, this method's works of separation did worse than predicting no change. They are those of ideal, clean faces, and can be many times the measured ones, above all on diamond, SiC and nitrides.", "warnings": ["Nothing tests how far the two crystals would react in time, or whether this interface could be grown. Other faces, endings or oxygen contents can give very different values."], "caution": "Some of these results are doubtful; see the notes after them.", "substrate": {"formula": "Ag2ZnSiO4", "space_group": "Pc", "lattice_lengths_A": [5.418, 5.459, 8.739], "face": "(010)", "cells_in_the_ending": 1, "outer_planes_before_relaxing": "AgZnO, O at 0.3 Å, AgSiO at 0.8 Å, O at 1.4 Å", "on_the_relaxed_bare_face": "each element's outermost atom lies at a depth of 0.0 Å for O, 0.4 Å for Ag, 0.7 Å for Zn and 0.8 Å for Si", "hse06_gap_eV": 2.18, "r2scan_rvv10_gap_without_spin_orbit_coupling_eV": 0.99, "spin_orbit_coupling_included": true, "bare_ionisation_energy_eV": 6.98, "bare_electron_affinity_eV": 4.81}, "film": {"formula": "Pt2Ge", "space_group": "P-62m", "lattice_lengths_A": [6.712, 6.712, 3.548], "face": "(10-10)", "cells_in_the_ending": 1, "outer_planes_before_relaxing": "PtGe, Pt at 0.6 Å, Pt₂Ge at 2.2 Å", "on_the_relaxed_bare_face": "each element's outermost atom lies at a depth of 0.0 Å for Pt and 0.0 Å for Ge", "note": "The lattice lengths are the unstrained crystal's, and the bare levels the strained film's.", "bare_work_function_eV": 5.07}, "fit": "3 cells of Pt₂Ge(10-10) on 2 of Ag₂ZnSiO₄(010), with [1-210] along [101], in 75.3 Å² and 214 atoms; the film is strained by +3.9% and +1.5% in the plane and −4.3% along its normal", "values": {"electron_barrier_eV": 0.41, "hole_barrier_eV": 1.77, "work_of_separation_J_per_m2": 1.71, "shortest_distance_across_A": 1.88, "interface_dipole_eV": -0.15}, "standard_errors": {"electron_barrier_eV": 0.2, "hole_barrier_eV": 0.2, "interface_dipole_eV": 0.2}, "definitions": {"electron_barrier_eV": "The substrate's conduction edge less the Fermi level.", "hole_barrier_eV": "The Fermi level less the substrate's valence edge.", "work_of_separation_J_per_m2": "The energy to part the interface into two relaxed slabs, with the film still strained.", "shortest_distance_across_A": "The shortest distance between an atom of the substrate and one of the film.", "interface_dipole_eV": "How far joining raises the film's levels against the substrate's, from where a common vacuum level puts them.", "standard_errors": "Rough allowances for tied endings, a field in a slab, charge in r²SCAN's bands or a semimetal's gap on the k-mesh. They aren't statistical, and leave out the method's own error."}, "search": ["the learned potential PET-MAD, with D3's dispersion, relaxed 32 placings, and has a work of separation of 1.79 J/m² for this one", "Ag₂ZnSiO₄ ends, before relaxing and in one cell of its face, in AgZnO, O at 0.3 Å, AgSiO at 0.8 Å, O at 1.4 Å", "Pt₂Ge ends, before relaxing and in one cell of its face, in PtGe, Pt at 0.6 Å, Pt₂Ge at 2.2 Å"], "other_endings": [], "bonding": "shortest distance across 1.88 Å (Ge–O, the film's atom first); contacts within 1.17 times their covalent radii and 0.7 Å of both atoms' shortest: Ge–O 2.7 per nm² at 1.88–1.89 Å, Pt–O 1.3 per nm² at 2.23 Å, Ge–Ag 1.3 per nm² at 2.49 Å, Pt–Zn 5.3 per nm² at 2.61–2.80 Å, Pt–Ag 12.0 per nm² at 2.81–2.99 Å", "structure": {"cell_A": [[-0.117, 6.947, 0.0], [-10.837, 0.0, 0.0], [0.0, 0.0, 50.4]], "symbols": "O Zn Ag O O Ag Si O O Si Ag O O Ag Zn O O Zn Ag O O Ag Si O O Si Ag O O Ag Zn O O Zn Ag O O Ag Si O O Si Ag O O Ag Zn O O Zn Ag O O Ag Si O O Si Ag O O Ag Zn O O Zn Ag O O Ag Si O O Si Ag O O Ag Zn O O Zn Ag O O Ag Si O O Si Ag O O Ag Zn O O Zn Ag O O Ag Si O O Si Ag O O Ag Zn O O Zn Ag O O Ag Si O O Si Ag O O Ag Zn O O Zn Ag O O Ag Si O O Si Ag O O Ag Zn O O Zn Ag O O Ag Si O O Si Ag O O Ag Zn O Pt Ge Pt Pt Pt Ge Pt Ge Pt Pt Ge Pt Pt Pt Ge Pt Ge Pt Pt Ge Pt Pt Pt Ge Pt Ge Pt Pt Ge Pt Pt Pt Ge Pt Ge Pt Pt Ge Pt Pt Pt Ge Pt Ge Pt Pt Ge Pt Pt Pt Ge Pt Ge Pt", "substrate_atoms": 160, "positions_from_the_learned_potential_A": [[-3.16, 6.5, 6.72], [-5.26, 3.64, 7.45], [-5.2, 0.05, 7.18], [-3.44, 3.81, 7.07], [-1.09, 5.03, 7.45], [-2.79, 1.66, 7.22], [-2.71, 5.21, 7.57], [-0.48, 2.0, 8.17], [-3.14, 5.39, 9.16], [-5.43, 1.7, 9.73], [-10.89, 5.24, 9.89], [-3.83, 1.45, 9.83], [-0.81, 0.39, 10.26], [-2.72, 3.42, 10.26], [-2.83, 6.92, 10.31], [-0.41, 3.04, 10.59], [-3.17, 6.5, 12.2], [-5.45, 3.46, 12.45], [-5.47, 6.92, 12.5], [-3.54, 3.85, 12.52], [-1.15, 4.94, 12.98], [-2.76, 1.72, 13.0], [-2.76, 5.18, 13.08], [-0.44, 1.95, 13.61], [-3.21, 5.43, 14.64], [-5.41, 1.7, 15.16], [-0.11, 5.2, 15.25], [-3.8, 1.47, 15.27], [-0.78, 0.38, 15.72], [-2.7, 3.45, 15.75], [-2.8, 6.93, 15.79], [-0.41, 3.03, 16.04], [-3.17, 6.5, 17.66], [-5.45, 3.46, 17.91], [-5.47, 6.92, 17.96], [-3.54, 3.85, 17.98], [-1.15, 4.94, 18.44], [-2.76, 1.72, 18.46], [-2.76, 5.18, 18.54], [-0.44, 1.95, 19.07], [-3.21, 5.43, 20.1], [-5.41, 1.7, 20.62], [-0.11, 5.2, 20.71], [-3.8, 1.47, 20.72], [-0.78, 0.38, 21.18], [-2.7, 3.45, 21.21], [-2.8, 6.93, 21.25], [-0.41, 3.03, 21.5], [-3.17, 6.5, 23.12], [-5.45, 3.46, 23.37], [-5.47, 6.92, 23.42], [-3.54, 3.85, 23.44], [-1.15, 4.94, 23.9], [-2.76, 1.72, 23.92], [-2.76, 5.18, 24.0], [-0.44, 1.95, 24.53], [-3.21, 5.43, 25.56], [-5.41, 1.7, 26.08], [-0.11, 5.2, 26.17], [-3.8, 1.47, 26.18], [-0.78, 0.38, 26.64], [-2.7, 3.45, 26.67], [-2.8, 6.93, 26.71], [-0.41, 3.03, 26.96], [-3.09, 6.42, 28.56], [-5.45, 3.52, 28.82], [-5.43, 6.79, 28.86], [-3.53, 3.83, 28.89], [-1.16, 4.86, 29.59], [-2.86, 1.67, 29.24], [-2.77, 5.13, 29.5], [-0.56, 1.88, 29.8], [-3.36, 5.39, 31.0], [-5.44, 1.56, 31.36], [-0.12, 4.99, 31.95], [-3.81, 1.42, 31.49], [-0.89, 0.21, 31.84], [-2.94, 3.54, 32.2], [-2.96, 6.83, 32.28], [-0.52, 2.73, 32.34], [-8.58, 6.5, 6.72], [-10.68, 3.64, 7.45], [-10.62, 0.05, 7.18], [-8.86, 3.81, 7.07], [-6.5, 5.03, 7.45], [-8.21, 1.66, 7.22], [-8.13, 5.21, 7.57], [-5.9, 2.0, 8.17], [-8.56, 5.39, 9.16], [-10.85, 1.7, 9.73], [-5.47, 5.24, 9.89], [-9.25, 1.45, 9.83], [-6.23, 0.39, 10.26], [-8.14, 3.42, 10.26], [-8.25, 6.92, 10.31], [-5.83, 3.04, 10.59], [-8.59, 6.5, 12.2], [-10.87, 3.46, 12.45], [-10.89, 6.92, 12.5], [-8.96, 3.85, 12.52], [-6.57, 4.94, 12.98], [-8.18, 1.72, 13.0], [-8.18, 5.18, 13.08], [-5.86, 1.95, 13.61], [-8.63, 5.43, 14.64], [-10.83, 1.7, 15.16], [-5.53, 5.2, 15.25], [-9.22, 1.47, 15.27], [-6.19, 0.38, 15.72], [-8.12, 3.45, 15.75], [-8.22, 6.93, 15.79], [-5.82, 3.03, 16.04], [-8.59, 6.5, 17.66], [-10.87, 3.46, 17.91], [-10.89, 6.92, 17.96], [-8.96, 3.85, 17.98], [-6.57, 4.94, 18.44], [-8.18, 1.72, 18.46], [-8.18, 5.18, 18.54], [-5.86, 1.95, 19.07], [-8.63, 5.43, 20.1], [-10.83, 1.7, 20.62], [-5.53, 5.2, 20.71], [-9.22, 1.47, 20.72], [-6.19, 0.38, 21.18], [-8.12, 3.45, 21.21], [-8.22, 6.93, 21.25], [-5.82, 3.03, 21.5], [-8.59, 6.5, 23.12], [-10.87, 3.46, 23.37], [-10.89, 6.92, 23.42], [-8.96, 3.85, 23.44], [-6.57, 4.94, 23.9], [-8.18, 1.72, 23.92], [-8.18, 5.18, 24.0], [-5.86, 1.95, 24.53], [-8.63, 5.43, 25.56], [-10.83, 1.7, 26.08], [-5.53, 5.2, 26.17], [-9.22, 1.47, 26.18], [-6.19, 0.38, 26.64], [-8.12, 3.45, 26.67], [-8.22, 6.93, 26.71], [-5.82, 3.03, 26.96], [-8.58, 6.44, 28.59], [-10.88, 3.48, 28.82], [-10.87, 6.74, 28.79], [-8.99, 3.84, 28.93], [-6.58, 4.91, 29.43], [-8.16, 1.71, 29.22], [-8.18, 5.14, 29.52], [-5.86, 1.93, 29.84], [-8.67, 5.37, 31.08], [-0.06, 1.52, 31.28], [-5.33, 5.23, 32.62], [-9.28, 1.38, 31.35], [-6.23, 0.23, 31.85], [-8.38, 3.65, 32.59], [-8.15, 0.0, 32.15], [-5.9, 2.84, 32.35], [-4.83, 4.23, 43.68], [-3.04, 6.05, 43.68], [-2.96, 1.75, 43.34], [-4.85, 6.83, 42.04], [-3.01, 4.46, 41.59], [-4.77, 2.51, 41.85], [-2.97, 1.5, 40.27], [-3.15, 6.08, 39.89], [-4.82, 3.61, 39.56], [-4.77, 0.15, 38.39], [-3.0, 2.57, 38.06], [-3.07, 4.98, 37.64], [-4.85, 3.32, 36.08], [-2.8, 0.91, 36.35], [-4.92, 5.87, 36.08], [-3.02, 5.18, 34.48], [-3.12, 2.59, 34.5], [-4.54, 0.54, 34.23], [-1.22, 4.23, 43.68], [-10.27, 6.05, 43.68], [-10.18, 1.75, 43.34], [-1.24, 6.83, 42.04], [-10.23, 4.46, 41.59], [-1.16, 2.51, 41.85], [-10.19, 1.5, 40.27], [-10.37, 6.08, 39.89], [-1.21, 3.61, 39.56], [-1.2, 0.1, 38.51], [-10.32, 2.6, 38.11], [-10.24, 5.04, 37.65], [-1.23, 3.34, 35.93], [-10.45, 0.98, 36.37], [-1.21, 5.87, 36.12], [-9.89, 4.7, 34.73], [-10.68, 2.44, 34.09], [-0.6, 0.0, 34.01], [-8.44, 4.23, 43.68], [-6.65, 6.05, 43.68], [-6.57, 1.75, 43.34], [-8.47, 6.83, 42.04], [-6.62, 4.46, 41.59], [-8.39, 2.51, 41.85], [-6.58, 1.5, 40.27], [-6.76, 6.08, 39.89], [-8.44, 3.61, 39.56], [-8.41, 0.22, 38.41], [-6.51, 2.52, 38.05], [-6.72, 5.01, 37.74], [-8.44, 3.11, 36.59], [-6.48, 0.88, 36.25], [-8.58, 6.34, 36.03], [-6.93, 4.83, 34.87], [-6.39, 2.48, 34.14], [-8.53, 1.32, 34.37]], "relaxed_positions_A": [[-3.16, 6.5, 6.72], [-5.26, 3.64, 7.45], [-5.2, 0.05, 7.18], [-3.44, 3.81, 7.07], [-1.09, 5.03, 7.45], [-2.79, 1.66, 7.22], [-2.71, 5.21, 7.57], [-0.48, 2.0, 8.17], [-3.14, 5.39, 9.16], [-5.43, 1.7, 9.73], [-10.89, 5.24, 9.89], [-3.83, 1.45, 9.83], [-0.81, 0.39, 10.26], [-2.72, 3.42, 10.26], [-2.83, 6.92, 10.31], [-0.41, 3.04, 10.59], [-3.17, 6.5, 12.2], [-5.45, 3.46, 12.45], [-5.47, 6.92, 12.5], [-3.54, 3.85, 12.52], [-1.15, 4.94, 12.98], [-2.76, 1.72, 13.0], [-2.76, 5.18, 13.08], [-0.44, 1.95, 13.61], [-3.21, 5.43, 14.64], [-5.41, 1.7, 15.16], [-0.11, 5.2, 15.25], [-3.8, 1.47, 15.27], [-0.78, 0.38, 15.72], [-2.7, 3.45, 15.75], [-2.8, 6.93, 15.79], [-0.41, 3.03, 16.04], [-3.17, 6.5, 17.66], [-5.45, 3.46, 17.91], [-5.47, 6.92, 17.96], [-3.54, 3.85, 17.98], [-1.15, 4.94, 18.44], [-2.76, 1.72, 18.46], [-2.76, 5.18, 18.54], [-0.44, 1.95, 19.07], [-3.21, 5.43, 20.1], [-5.41, 1.7, 20.62], [-0.11, 5.2, 20.71], [-3.8, 1.47, 20.72], [-0.78, 0.38, 21.18], [-2.7, 3.45, 21.21], [-2.8, 6.93, 21.25], [-0.41, 3.03, 21.5], [-3.17, 6.5, 23.12], [-5.45, 3.46, 23.37], [-5.47, 6.92, 23.42], [-3.54, 3.85, 23.44], [-1.15, 4.94, 23.9], [-2.76, 1.72, 23.92], [-2.76, 5.18, 24.0], [-0.44, 1.95, 24.53], [-3.21, 5.43, 25.56], [-5.41, 1.7, 26.08], [-0.11, 5.2, 26.17], [-3.8, 1.47, 26.18], [-0.78, 0.38, 26.64], [-2.7, 3.45, 26.67], [-2.8, 6.93, 26.71], [-0.41, 3.03, 26.96], [-3.09, 6.43, 28.57], [-5.45, 3.5, 28.83], [-5.43, 6.79, 28.83], [-3.53, 3.83, 28.89], [-1.15, 4.87, 29.58], [-2.85, 1.68, 29.23], [-2.76, 5.14, 29.5], [-0.56, 1.87, 29.79], [-3.36, 5.4, 31.0], [-5.44, 1.56, 31.38], [-0.07, 4.99, 31.92], [-3.81, 1.42, 31.48], [-0.89, 0.2, 31.82], [-2.92, 3.55, 32.19], [-2.95, 6.83, 32.29], [-0.52, 2.73, 32.34], [-8.58, 6.5, 6.72], [-10.68, 3.64, 7.45], [-10.62, 0.05, 7.18], [-8.86, 3.81, 7.07], [-6.5, 5.03, 7.45], [-8.21, 1.66, 7.22], [-8.13, 5.21, 7.57], [-5.9, 2.0, 8.17], [-8.56, 5.39, 9.16], [-10.85, 1.7, 9.73], [-5.47, 5.24, 9.89], [-9.25, 1.45, 9.83], [-6.23, 0.39, 10.26], [-8.14, 3.42, 10.26], [-8.25, 6.92, 10.31], [-5.83, 3.04, 10.59], [-8.59, 6.5, 12.2], [-10.87, 3.46, 12.45], [-10.89, 6.92, 12.5], [-8.96, 3.85, 12.52], [-6.57, 4.94, 12.98], [-8.18, 1.72, 13.0], [-8.18, 5.18, 13.08], [-5.86, 1.95, 13.61], [-8.63, 5.43, 14.64], [-10.83, 1.7, 15.16], [-5.53, 5.2, 15.25], [-9.22, 1.47, 15.27], [-6.19, 0.38, 15.72], [-8.12, 3.45, 15.75], [-8.22, 6.93, 15.79], [-5.82, 3.03, 16.04], [-8.59, 6.5, 17.66], [-10.87, 3.46, 17.91], [-10.89, 6.92, 17.96], [-8.96, 3.85, 17.98], [-6.57, 4.94, 18.44], [-8.18, 1.72, 18.46], [-8.18, 5.18, 18.54], [-5.86, 1.95, 19.07], [-8.63, 5.43, 20.1], [-10.83, 1.7, 20.62], [-5.53, 5.2, 20.71], [-9.22, 1.47, 20.72], [-6.19, 0.38, 21.18], [-8.12, 3.45, 21.21], [-8.22, 6.93, 21.25], [-5.82, 3.03, 21.5], [-8.59, 6.5, 23.12], [-10.87, 3.46, 23.37], [-10.89, 6.92, 23.42], [-8.96, 3.85, 23.44], [-6.57, 4.94, 23.9], [-8.18, 1.72, 23.92], [-8.18, 5.18, 24.0], [-5.86, 1.95, 24.53], [-8.63, 5.43, 25.56], [-10.83, 1.7, 26.08], [-5.53, 5.2, 26.17], [-9.22, 1.47, 26.18], [-6.19, 0.38, 26.64], [-8.12, 3.45, 26.67], [-8.22, 6.93, 26.71], [-5.82, 3.03, 26.96], [-8.57, 6.46, 28.6], [-10.88, 3.48, 28.82], [-10.86, 6.73, 28.77], [-8.98, 3.85, 28.94], [-6.57, 4.91, 29.44], [-8.16, 1.73, 29.22], [-8.17, 5.15, 29.52], [-5.87, 1.92, 29.87], [-8.64, 5.38, 31.09], [-0.07, 1.51, 31.28], [-5.33, 5.2, 32.61], [-9.29, 1.38, 31.35], [-6.21, 0.22, 31.89], [-8.38, 3.61, 32.54], [-8.13, 0.02, 32.16], [-5.92, 2.82, 32.38], [-4.84, 4.23, 43.66], [-3.05, 6.05, 43.66], [-2.96, 1.75, 43.32], [-4.86, 6.82, 42.03], [-3.01, 4.46, 41.57], [-4.78, 2.51, 41.83], [-2.97, 1.5, 40.25], [-3.15, 6.08, 39.87], [-4.83, 3.61, 39.54], [-4.78, 0.15, 38.36], [-3.0, 2.55, 38.05], [-3.07, 4.95, 37.63], [-4.85, 3.33, 36.06], [-2.85, 0.92, 36.33], [-4.92, 5.88, 36.07], [-3.02, 5.16, 34.52], [-3.1, 2.58, 34.48], [-4.53, 0.53, 34.21], [-1.22, 4.23, 43.66], [-10.27, 6.05, 43.66], [-10.19, 1.75, 43.32], [-1.25, 6.82, 42.03], [-10.24, 4.46, 41.57], [-1.17, 2.51, 41.83], [-10.2, 1.5, 40.25], [-10.38, 6.08, 39.87], [-1.22, 3.61, 39.54], [-1.21, 0.11, 38.47], [-10.32, 2.6, 38.1], [-10.23, 5.04, 37.65], [-1.22, 3.35, 35.92], [-10.45, 1.01, 36.34], [-1.21, 5.87, 36.14], [-9.85, 4.65, 34.7], [-10.72, 2.4, 34.09], [-0.64, -0.05, 34.02], [-8.45, 4.23, 43.66], [-6.66, 6.05, 43.66], [-6.58, 1.75, 43.32], [-8.47, 6.82, 42.03], [-6.62, 4.46, 41.57], [-8.39, 2.51, 41.83], [-6.59, 1.5, 40.25], [-6.76, 6.08, 39.87], [-8.44, 3.61, 39.54], [-8.41, 0.22, 38.36], [-6.52, 2.5, 38.03], [-6.71, 5.0, 37.74], [-8.44, 3.1, 36.58], [-6.5, 0.87, 36.2], [-8.61, 6.36, 35.97], [-6.95, 4.81, 34.87], [-6.36, 2.49, 34.18], [-8.53, 1.39, 34.35]], "largest_force_eV_per_A": 0.05}, "notes_on_the_results": {"warnings": ["The Fermi level has reached r²SCAN's own conduction band, whose carriers hold it back, so the barriers are less sure. The edges are read just behind the relaxed atoms.", "The joined cell has rearranged, moving an atom of Pt in Pt₂Ge by 1.2 Å, and another search could end elsewhere.", "In the joined cell, through much of the slab of Pt₂Ge, some distances between neighbours have changed by about 0.3 Å beyond any strain, so it may no longer have the structure that is named."]}, "run_times": ["structure search with the learned potential PET-MAD and D3 (214 atoms): 408 s on 16 vCPUs (Intel Xeon).", "r²SCAN+rVV10 potentials and edges of a bulk crystal in our DFT code (16 atoms): 14 s on 16 vCPUs (Intel Xeon).", "HSE06 band edges of a bulk crystal in our DFT code (16 atoms): 18 s on 16 vCPUs (AMD EPYC).", "r²SCAN+rVV10 relaxation of a slab in our DFT code, 3 runs (54 to 214 atoms): 130 to 822 s each on 16 vCPUs (Intel Xeon).", "r²SCAN+rVV10 single point of a slab in our DFT code, 2 runs (160 to 214 atoms): 244 to 448 s each on 60 vCPUs (AMD EPYC, Intel Xeon).", "r²SCAN+rVV10 single point of a slab in our DFT code (54 atoms): 160 s on 16 vCPUs (Intel Xeon)."]}